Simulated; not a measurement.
{"property": "nucleation of a metal on a surface: a small cluster, flat against heaped", "metal": "Al", "atoms": 5, "substrate": "a free monolayer of MoS₂, with one top S in 16 missing", "series": ["Al clusters on a free monolayer of MoS₂, with one top S in 16 missing, by the number of atoms", "Clusters of 5 atoms on a free monolayer of MoS₂, with one top S in 16 missing, by the metal", "Clusters of 5 Al atoms, by the substrate"], "slab": "The sheet has the bulk crystal's lattice, and one atom is held so that it can't drift. Its cell has 47 atoms.", "method": "Plane-wave PAW DFT, with a dipole correction, a 2×2 k-mesh and 0.03 eV of Gaussian smearing, from which the energies are extrapolated to none. r²SCAN+rVV10 (cutoff 450 eV) chose the structures. PBEsol (420 eV) and rev-vdW-DF2 (420 eV) relaxed those again wherever they give a value, with no wider search. All are on r²SCAN+rVV10's lattice. In the DFT code each final energy had a search for lower electronic states with collinear spins, which doesn't try every magnetic order. There is no spin–orbit, zero-point or thermal term, and no vibrations were calculated. The free atom is in each method's lowest state, which needn't be the real atom's.", "search": "The learned potentials PET-MAD-S v1.6.0 and PET-OMat-S v1.0.0 (with D3) and a third one relaxed 470 random, grown and altered starts, and any that split or came within 4.3 Å of its periodic image was dropped. r²SCAN+rVV10 at 450 eV on a 1×1 k-mesh shifted off Γ began to relax 22 of their low structures, and went on with 7, of which 3 had the full settings. A potential also chose some of the relaxations' steps, but every structure here ends on DFT's own forces (at most 0.06 eV/Å, or 0.08 in the other relaxed methods).", "definitions": "A cluster is heaped if an atom sits on top of others, or stands over 1.2 Å above one and clearly further from the slab, so an upright one counts. Any other is called flat, and can be tilted, puckered or even three-dimensional. Either may be a saddle. One under which a bond of the slab has parted counts apart, as reacted. Reactions, alloying and defects weren't searched for. But for their difference, the energies are of the lower of flat and heaped, and a positive binding is a gain.", "known_errors": "This method missed our own marks against measurements. In r²SCAN+rVV10, dimers' binding on metals had a median error of 47% (0.09 eV; always guessing the measured median gives 34%), too strong in 6 of 14, with the right sign in 10 of 11 changes over 0.1 eV. Lone atoms' binding, nearly all on metals, had a median error of 26% (0.53 eV; always guessing the measured median gives 15%), too strong in 21 of 26, with the right sign in 48 of 62 changes over 0.1 eV. Whether the flat cluster of six is the lower gave the observed wetting in 50 of 59 pairs, and wrongly said 'wets' in 9 and 'does not wet' in 0, while guessing that metals alone are wetted gets 50. No nitride, silica or passivated face was among these. A search of twice the effort from another seed, on 25 random pairs of this sort, ended over 0.1 eV lower for 8 of 129 structures and as much higher for 1 (by at most 1.2 eV, or 11% of that one's binding against free atoms). It found 6 forms that the first hadn't, and missed 3. With a denser mesh (and a metal one layer thicker) or a wider sheet, the binding per atom of 12 clusters of four against free atoms moved by at most 0.09 eV (2%). Heaped less flat moved by at most 0.11 eV (10% of its mean size), but for one case whose new search missed the lowest heap, by 2.0 eV.", "doubts": ["The lone adatom sits in the cell's one vacancy, so a binding against lone adatoms or smaller clusters sets one cluster on one vacancy against parts that each have their own. It's far weaker than the binding of an atom that arrives over the perfect sheet, and a negative value doesn't mean that the atoms repel."], "note": "Its flat form's atoms differ in height by 1.9 Å, so that form isn't a level layer.", "energies_eV": {"heaped less flat, for the whole cluster (positive if flat is lower)": {"r²SCAN+rVV10": -0.16, "PBEsol": -0.08, "rev-vdW-DF2": 0.04}, "binding per atom, against lone adatoms": {"r²SCAN+rVV10": -0.12, "PBEsol": 0.04, "rev-vdW-DF2": 0.07}, "binding of the last atom, against a lone adatom": {"r²SCAN+rVV10": -0.66, "PBEsol": -0.48, "rev-vdW-DF2": -0.4}, "energy per atom over the bulk metal": {"r²SCAN+rVV10": 0.88, "PBEsol": 0.81, "rev-vdW-DF2": 0.69}, "binding per atom, against free atoms": {"r²SCAN+rVV10": 2.86, "PBEsol": 3.0, "rev-vdW-DF2": 2.65}, "binding against two clusters, of 3 and 2 atoms": {"r²SCAN+rVV10": -0.87, "PBEsol": -0.92, "rev-vdW-DF2": -0.8}}, "agreement_on_the_sign": {"heaped less flat, for the whole cluster (positive if flat is lower)": "too close to tell, as a value is within 0.05 eV of zero", "binding per atom, against lone adatoms": "the methods disagree"}, "structures_in_r²SCAN+rVV10": {"surface_cell_ang": [[12.69, 0.0], [-6.35, 10.99]], "flat": {"shape": "three-dimensional", "raised_atoms": 0, "distances_between_neighbours_ang": [2.64, 2.71, 2.71, 2.73, 2.73, 2.82, 2.82], "each_atom's_nearest_in_the_slab_ang": ["S 2.53", "S 2.43, S 2.63", "Mo 2.64, Mo 2.69, Mo 2.69, S 3.03, S 3.03", "S 2.43, S 2.64", "S 2.53"], "heights_over_the_clean_slab's_highest_atom_but_H_ang": [2.28, 1.87, 0.35, 1.88, 2.28], "largest_move_of_a_slab_atom_but_H_ang": 0.19, "bader_charge_e": 2.83, "atoms'_Hirshfeld_moments_muB": [0.2, 0.1, 0.0, 0.1, 0.2], "moment_of_the_cell_muB": 1.0, "highest_filled_and_lowest_empty_level_on_the_mesh_from_the_vacuum_eV": [-4.56, -4.11], "binding_within_the_cluster_lifted_off_and_frozen_eV": 8.93, "binding_of_that_frozen_cluster_to_the_slab_eV": 5.19, "distance_to_its_periodic_image_ang": 8.7, "atoms_from_its_middle_ang": ["Al 0.52 1.83 0.55", "Al -2.08 1.08 0.14", "Al -0.19 -0.11 -1.38", "Al -0.10 -2.34 0.15", "Al 1.84 -0.46 0.55"], "nearest_slab_atoms_ang": ["S 1.30 -2.96 -1.74", "S -1.92 2.61 -1.74", "S 2.82 -0.18 -1.77", "S 1.25 2.53 -1.77", "S -3.50 -0.17 -1.69", "S -1.89 -2.94 -1.69", "Mo 1.31 0.76 -3.38", "Mo -0.32 -2.03 -3.26", "Mo -1.92 0.74 -3.25"]}, "heaped": {"shape": "three-dimensional", "raised_atoms": 1, "distances_between_neighbours_ang": [2.55, 2.63, 2.7, 2.72, 2.73, 2.77, 2.78, 2.87], "each_atom's_nearest_in_the_slab_ang": ["S 2.35, S 2.37", "S 4.40", "S 2.53", "Mo 2.61, Mo 2.70, Mo 2.73, S 2.97", "S 2.41, S 2.41"], "heights_over_the_clean_slab's_highest_atom_but_H_ang": [1.6, 3.03, 2.17, 0.31, 1.7], "largest_move_of_a_slab_atom_but_H_ang": 0.15, "bader_charge_e": 3.03, "atoms'_Hirshfeld_moments_muB": [0.0, 0.1, 0.0, 0.0, 0.2], "moment_of_the_cell_muB": 1.0, "highest_filled_and_lowest_empty_level_on_the_mesh_from_the_vacuum_eV": [-4.28, -3.93], "binding_within_the_cluster_lifted_off_and_frozen_eV": 8.62, "binding_of_that_frozen_cluster_to_the_slab_eV": 5.66, "distance_to_its_periodic_image_ang": 8.7, "atoms_from_its_middle_ang": ["Al -2.32 1.02 -0.16", "Al -0.40 -0.06 1.27", "Al 1.35 -1.70 0.41", "Al -0.31 -0.28 -1.45", "Al 1.69 1.02 -0.06"], "nearest_slab_atoms_ang": ["S -3.58 -0.12 -1.80", "S -1.94 2.71 -1.78", "S 2.87 -0.07 -1.85", "S 1.27 2.67 -1.77", "S 1.20 -2.81 -1.86", "Mo -0.39 -1.97 -3.45", "Mo -1.94 0.83 -3.30", "Mo 1.26 0.85 -3.37", "S -1.92 -2.84 -1.83"]}}, "lone_adatom": {"binding_against_the_free_atom_eV": {"r²SCAN+rVV10": 2.98, "PBEsol": 2.96, "rev-vdW-DF2": 2.58}, "in_r²SCAN+rVV10": {"each_atom's_nearest_in_the_slab_ang": ["Mo 2.75, Mo 2.75, Mo 2.75, S 3.15, S 3.15, S 3.15"], "heights_over_the_clean_slab's_highest_atom_but_H_ang": [0.41], "largest_move_of_a_slab_atom_but_H_ang": 0.1, "bader_charge_e": 0.8, "atoms'_Hirshfeld_moments_muB": [0.8], "moment_of_the_cell_muB": 3.0, "highest_filled_and_lowest_empty_level_on_the_mesh_from_the_vacuum_eV": [-5.73, -4.92]}}, "free_atom's_unpaired_electrons": {"r²SCAN+rVV10": 1.0, "PBEsol": 1.0, "rev-vdW-DF2": 1.0, "HSE06+D3(BJ)": 1.0}, "bulk_metal_cohesive_energy_eV": {"r²SCAN+rVV10": 3.74, "PBEsol": 3.81, "rev-vdW-DF2": 3.35}, "clean_slab_in_r²SCAN+rVV10": {"band_edges_from_the_vacuum_on_a_3x3_mesh_through_Gamma_eV": [-6.02, -4.85]}, "other_runs": "Those of the lone adatom, the clean slab and the other references are in this pair's record of two atoms, and each smaller cluster's in its own.", "run_times": ["relaxations with a learned potential, and not DFT, 5 runs (52 atoms): 1 to 17 s each on one shared H100.", "search for a cluster's structures on the learned potential PET-MAD-S v1.6.0 (52 atoms): 207 s on 8 vCPUs (AMD EPYC).", "search for a cluster's structures on the learned potential PET-OMat-S v1.0.0 (52 atoms): 137 s on 8 vCPUs (Intel Xeon).", "r²SCAN+rVV10 points of a first look at a cluster, in the DFT code, 11 runs (52 atoms): 48 to 134 s each on 8 vCPUs (AMD EPYC, Intel Xeon).", "r²SCAN+rVV10 points of a first look at a cluster (first steps chosen on PET-OMat-S v1.0.0, corrected to them), in the DFT code, 7 runs (52 atoms): 76 to 281 s each on 8 vCPUs (AMD EPYC, Intel Xeon).", "r²SCAN+rVV10 points of a first look at a cluster (first steps chosen on PET-MAD-S v1.6.0, corrected to them), in the DFT code, 4 runs (52 atoms): 68 to 132 s each on 8 vCPUs (AMD EPYC).", "r²SCAN+rVV10 points that relax a cluster, in the DFT code, 3 runs (52 atoms): 51 to 96 s each on 8 vCPUs (AMD EPYC, Intel Xeon).", "r²SCAN+rVV10 points that relax a cluster (first steps chosen on PET-MAD-S v1.6.0, corrected to them), in the DFT code, 4 runs (52 atoms): 98 to 152 s each on 8 vCPUs (AMD EPYC, Intel Xeon).", "r²SCAN+rVV10 points that relax a cluster, with the search for lower states, in the DFT code, 2 runs (52 atoms): 350 to 391 s each on 16 vCPUs (Intel Xeon, Intel Xeon 6975P-C).", "r²SCAN+rVV10 points that relax a cluster, with the search for lower states (first steps chosen on PET-MAD-S v1.6.0, corrected to them), in the DFT code (52 atoms): 454 s on 16 vCPUs (Intel Xeon).", "PBEsol points that relax a cluster, with the search for lower states, in the DFT code, 2 runs (52 atoms): 119 to 233 s each on 16 vCPUs (Intel Xeon).", "rev-vdW-DF2 points that relax a cluster, with the search for lower states, in the DFT code, 2 runs (52 atoms): 147 to 360 s each on 16 vCPUs (AMD EPYC, Intel Xeon).", "r²SCAN+rVV10 single points of a cluster lifted off its slab, with the search for lower states, in the DFT code, 2 runs (5 atoms): 162 to 201 s each on 8 vCPUs (AMD EPYC 9755)."]}